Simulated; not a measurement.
{"subject": "Segregation of Ni to the Σ3 (112)[1-10] symmetric tilt boundary of Mo (bcc)", "series": ["Guests at the Σ3 (112)[1-10] symmetric tilt boundary of Mo (bcc), in which the guest changes", "Ni at the grain boundaries of Mo (bcc), in which the boundary changes", "Ni at the Σ3 (112)[1-10] symmetric tilt boundary of bcc metals, in which the host changes"], "method": "Plane-wave PAW r²SCAN, at a cutoff of 480 eV, with no spin–orbit coupling, zero-point energy or entropy. The periodic cell has 120 sites and one guest for every 0.73 nm² of the boundary, 8.9 Å from its images. Its size is fixed, and its second boundary, whose atoms are held, is 12.9 Å away. The learned potential PET-MAD proposed forms at the boundary from 18 starts. r²SCAN relaxed 3 of those forms, mostly the likeliest to be lowest. The perfect crystal, in a cell of 128 sites, was searched likewise. The starts had the guest both on sites and in holes, and an atom that it replaces goes to the perfect crystal. A guest beside a vacancy wasn't tried, and a large one may lie lower there. Relaxations ran to 0.015 eV/Å, looser than the program's default, on 6 k-points with a Gaussian smearing of 0.25 eV. Each energy is a single point on 30 k-points, at a smearing of 0.15 eV, with a search for lower electronic states, extrapolated to no smearing. In those the program solves a few k-points and interpolates to the rest, which isn't its default, and the search's trials take a coarser mesh. The other cells' meshes are about as dense. The other methods are such single points on r²SCAN's lowest structures, scaled to their own volume of Mo: PBEsol (360 eV, lengths × 0.9932) and RPBE (360 eV, lengths × 1.008). Neighbours are an element's atoms up to 1.25 times as far as its nearest. A segregation energy is a form's energy less that of the guest's lowest form in the perfect crystal, so a negative one means that the boundary binds it. Whether the guest would dissolve or precipitate isn't tested.", "known_errors": "In our tests on 14 cases in metals, twice the area moved the lowest segregation energy by 0.04 eV on average (6% of the mean size, and at most 0.20 eV), and the change in the work of separation by 0.05 eV on average (5% of the mean size, and at most 0.39 eV). Harder searches on other potentials found a form over 0.05 eV lower, in the bulk or at the boundary, in none of 40 random cases, and on the faces in 1 of 40.", "lab_check": "This sort missed its lab check, of segregation energies in metals. Differences between guests' enthalpies in one metal were off by 0.43 eV, or 139% of their measured size. The median of three of our higher-energy boundaries stood for a polycrystal. Ours is the lowest site's energy at 0 K, while a measurement is made hot, and averages over many sites.", "clean_boundary": {"method": "r²SCAN", "crystal": "bcc", "sigma": 3, "disorientation_deg": 60.0, "energy_J_m2": 0.627, "excess_volume_A": 0.07, "work_of_separation_J_m2": 5.64, "roomiest_hole_radius_A": 1.95, "roomiest_hole_radius_in_the_bulk_A": 1.76, "repeat_in_coincidence_cells": 1, "found_by": "A search of 3,682 trials on interatomic potentials, ranked by the learned PET-MAD, varied the grains' slide, the boundary's number of atoms and its repeat, at the crystal's composition. r²SCAN relaxed the lowest candidates, and this is the lowest of those that ended soundly, or the simplest that ties with it."}, "in_the_perfect_crystal": [{"form": "in place of Mo", "r²SCAN": {"site_without_the_guest": {"neighbours": "14 Mo at a mean 2.91 Å", "Voronoi_volume_A3": 15.6}, "guest_to_neighbours_A": {"Mo": [2.73, 2.73, 2.73, 2.73, 2.73, 2.74, 2.74, 2.74, 3.09, 3.09, 3.1, 3.1, 3.1, 3.1]}, "guest_Voronoi_volume_A3": 15.5, "largest_move_of_the_host_A": 0.06, "guest_Bader_charge_e": -0.45}}], "at_the_boundary": [{"form": "in place of Mo, 1.4 Å from the plane", "such_places_per_nm2": 16.45, "r²SCAN": {"site_without_the_guest": {"neighbours": "13 Mo at a mean 2.89 Å", "Voronoi_volume_A3": 15.9}, "guest_to_neighbours_A": {"Mo": [2.65, 2.66, 2.67, 2.67, 2.7, 2.74, 2.82, 2.82, 2.98, 3.08, 3.08, 3.12, 3.12]}, "guest_Voronoi_volume_A3": 15.4, "largest_move_of_the_host_A": 0.12, "guest_Bader_charge_e": -0.51, "segregation_energy_eV": -0.43}}, {"form": "in place of Mo, on the plane (the roomiest site)", "such_places_per_nm2": 8.22, "r²SCAN": {"site_without_the_guest": {"neighbours": "14 Mo at a mean 2.94 Å", "Voronoi_volume_A3": 16.2}, "guest_to_neighbours_A": {"Mo": [2.69, 2.71, 2.71, 2.77, 2.77, 2.78, 2.78, 2.79, 3.07, 3.07, 3.07, 3.08, 3.21, 3.22]}, "guest_Voronoi_volume_A3": 15.8, "largest_move_of_the_host_A": 0.07, "guest_Bader_charge_e": -0.48, "segregation_energy_eV": -0.17}}, {"form": "in place of Mo, 2.6 Å from the plane (the tightest site)", "such_places_per_nm2": 16.45, "r²SCAN": {"site_without_the_guest": {"neighbours": "14 Mo at a mean 2.91 Å", "Voronoi_volume_A3": 15.6}, "guest_to_neighbours_A": {"Mo": [2.69, 2.71, 2.72, 2.72, 2.74, 2.74, 2.77, 2.78, 3.05, 3.06, 3.06, 3.1, 3.1, 3.21]}, "guest_Voronoi_volume_A3": 15.5, "largest_move_of_the_host_A": 0.07, "guest_Bader_charge_e": -0.46, "segregation_energy_eV": 0.0}}], "lowest_form": {"segregation_energy_eV": {"r²SCAN": -0.43, "PBEsol": -0.41, "RPBE": -0.39}, "agreement": "The methods agree on the sign. In r²SCAN, PBEsol and RPBE the boundary binds the guest. They span 0.04 eV, or 9% of the largest."}, "cohesion": {"method": "The cell is parted at the weakest cut that was found for the clean boundary (others may be as weak) by 13 Å of vacuum, with a dipole correction, and relaxed. The change in the work of separation is the guest's energy on the faces less that in its lowest form at the boundary (Rice and Wang's measure), so a positive one strengthens it and a negative one embrittles it. This is ideal brittle parting, with no plasticity, and it matters only as far as the guest gathers there. r²SCAN relaxed 2 of the potential's forms on the faces.", "lab_check": "This sort passed its lab check, of the sign of a guest's effect on cohesion in metals. Most of those measurements are loose, and the size of the change is unchecked.", "with_the_guest_in_its_lowest_form_on_or_just_under_either_face": {"form": "in place of Mo, 0.2 Å beneath the outermost plane of a face", "r²SCAN": {"site_without_the_guest": {"neighbours": "8 Mo at a mean 2.80 Å"}, "guest_to_neighbours_A": {"Mo": [2.37, 2.59, 2.59, 2.75, 2.75, 2.85, 2.93, 2.93]}, "largest_move_of_the_host_A": 0.1, "guest_Bader_charge_e": -0.61, "change_in_work_function_eV": 0.06, "segregation_energy_eV": -1.06}, "change_in_work_of_separation_eV_per_guest": {"r²SCAN": -0.62, "PBEsol": -0.61, "RPBE": -0.61}, "at_this_coverage": {"r²SCAN": {"J_m2": -0.14, "percent_of_the_clean_work": -2.4}}, "agreement": "The methods agree on the sign. In r²SCAN, PBEsol and RPBE it lowers the work of separation of the boundary. They span 0.01 eV, or 2% of the largest."}, "with_the_guest_left_where_that_cut_finds_it": "the same form"}, "structure": {"about": "The lowest form at the boundary, relaxed in r²SCAN, in Å, from the guest outwards. The boundary is normal to z.", "cell": [[8.912, 0.0, 0.0], [4.456, 8.186, 0.0], [0.0, 0.0, 25.87]], "atoms": "Ni 0.00 0.00 0.00; Mo 0.00 -0.95 -2.48; Mo -2.23 0.87 -1.17; Mo 2.23 0.88 -1.17; Mo 0.00 -0.09 2.67; Mo 0.00 2.70 0.09; Mo 0.00 -2.73 0.09; Mo -2.21 -1.00 1.43; Mo 2.21 -1.01 1.43; Mo 0.00 1.76 -2.41; Mo -2.18 -1.84 -1.16; Mo 2.19 -1.84 -1.16; Mo -2.20 1.73 1.39; Mo 2.20 1.73 1.39; Mo 0.00 2.67 2.79; Mo 0.00 -2.82 2.79; Mo -2.22 -0.03 -3.74; Mo 2.23 -0.03 -3.74; Mo -2.22 3.60 -1.17; Mo 2.23 3.60 -1.17; Mo 0.00 -3.67 -2.45; Mo -4.45 -0.03 0.05; Mo 2.23 -3.72 1.43; Mo -2.23 -3.72 1.43; Mo -2.21 0.82 4.02; Mo 2.21 0.82 4.02; Mo -2.22 -1.90 4.02; Mo 2.22 -1.90 4.02; Mo 0.01 0.87 -5.03; Mo -2.22 2.69 -3.73; Mo 2.23 2.70 -3.74; Mo -2.23 -2.76 -3.74; Mo 2.24 -2.76 -3.74; Mo -4.45 -0.94 -2.46; Mo 4.46 2.70 0.08; Mo -4.45 -2.74 0.09; Mo -4.45 -0.09 2.75; Mo 0.01 -1.86 -5.03; Mo 0.00 -0.99 5.30; Mo 4.46 1.80 -2.47; Mo 0.00 1.73 5.29; Mo -2.23 3.55 4.03; Mo 2.23 3.55 4.03; Mo 4.46 2.63 2.77; Mo -4.45 -2.80 2.78; Mo 0.01 3.59 -5.02; Mo -4.45 -3.65 -2.44; Mo 0.00 -3.71 5.32; Mo -2.22 -0.96 -6.32; Mo 2.23 -0.96 -6.32; Mo 4.46 0.87 -5.03; Mo -2.22 1.77 -6.32; Mo 2.23 1.77 -6.32; Mo -2.22 -0.07 6.59; Mo 2.23 -0.07 6.59; Mo -4.45 -1.86 -5.03; Mo -4.45 -0.98 5.31; Mo 4.46 1.74 5.31; Mo -2.22 2.65 6.59; Mo 2.23 2.66 6.60; Mo -2.22 -2.80 6.59; Mo 2.23 -2.80 6.59; Mo 0.01 -0.06 -7.60; Mo 4.46 3.60 -5.03; Mo -2.22 -3.69 -6.32; Mo 2.23 -3.69 -6.32; Mo -4.45 -3.70 5.32; Mo 0.00 0.83 7.88; Mo 0.01 2.67 -7.61; Mo 0.01 -2.79 -7.61; Mo 0.01 -1.89 7.88; Mo 0.01 3.56 7.88; Mo -4.45 -0.06 -7.61; Mo 4.46 0.84 7.88; Mo -2.22 0.86 -8.89; Mo 2.24 0.86 -8.89; Mo 4.46 2.67 -7.60; Mo -4.45 -2.79 -7.60; Mo -4.45 -1.89 7.89; Mo -2.22 -1.87 -8.89; Mo 2.24 -1.87 -8.89; Mo -2.22 -0.98 9.18; Mo 2.23 -0.98 9.18; Mo -2.22 1.75 9.18; Mo 2.23 1.75 9.18; Mo 4.46 3.56 7.88; Mo -2.22 3.59 -8.89; Mo 2.24 3.59 -8.89; Mo -2.22 -3.71 9.18; Mo 2.23 -3.71 9.18; Mo 0.01 -0.97 -10.15; Mo 0.01 1.76 -10.15; Mo 0.01 -0.07 10.46; Mo 0.01 2.65 10.46; Mo 0.01 -3.70 -10.15; Mo 0.01 -2.80 10.46; Mo -4.45 -0.97 -10.15; Mo 4.47 1.76 -10.15; Mo -4.45 -0.07 10.46; Mo 4.46 2.65 10.46; Mo -4.45 -3.70 -10.15; Mo -4.45 -2.80 10.46; Mo -2.22 -0.05 -11.51; Mo 2.24 -0.05 -11.51; Mo -2.22 0.85 11.75; Mo 2.24 0.85 11.75; Mo -2.22 2.68 -11.51; Mo 2.24 2.68 -11.51; Mo -2.22 -2.78 -11.51; Mo 2.24 -2.78 -11.51; Mo -2.22 -1.88 11.75; Mo 2.24 -1.88 11.75; Mo -2.22 3.58 11.75; Mo 2.24 3.58 11.75; Mo 0.01 -0.97 -12.87; Mo 0.01 1.76 -12.87; Mo 0.01 -3.70 -12.87; Mo -4.45 -0.97 -12.87; Mo 4.47 1.76 -12.87; Mo -4.45 -3.70 -12.87"}, "run_times": ["relaxations with the learned potential PET-MAD, which propose the guest's sites, 3 runs (120 to 128 atoms): 65 to 167 s each on 16 vCPUs (AMD EPYC).", "r²SCAN relaxation, 3 runs (120 to 128 atoms): 139 to 455 s each on 8 vCPUs (AMD EPYC).", "r²SCAN relaxation, in which at least one calculation stopped for want of memory, 2 runs: 397 to 424 s each on 8 vCPUs (AMD EPYC).", "r²SCAN relaxation, 6 runs (120 to 128 atoms): 14 to 22 s each on one H200.", "r²SCAN relaxation (129 atoms): 16 s on one H100.", "r²SCAN single point, with a search for lower electronic states, in the DFT code, 2 runs (120 to 128 atoms): 39 to 79 s each on one H100.", "r²SCAN single point, with a search for lower electronic states, in the DFT code, 3 runs (120 to 128 atoms): 38 to 61 s each on one H200.", "PBEsol stresses of the perfect crystal, for its lattice, in the DFT code (1 atoms): 5 s on 16 vCPUs (AMD EPYC).", "PBEsol single point, with a search for lower electronic states, in the DFT code, 3 runs (120 to 128 atoms): 30 to 46 s each on one H200.", "PBEsol single point, with a search for lower electronic states, in the DFT code, 2 runs (120 to 128 atoms): 22 to 33 s each on one H100.", "RPBE stresses of the perfect crystal, for its lattice, in the DFT code (1 atoms): 4 s on 16 vCPUs (AMD EPYC).", "RPBE single point, with a search for lower electronic states, in the DFT code, 3 runs (120 to 128 atoms): 15 to 32 s each on one H200.", "r²SCAN single point, with a search for lower electronic states, in the DFT code, 4 runs (120 atoms): 949 to 1,063 s each on 16 vCPUs (AMD EPYC).", "PBEsol single point, with a search for lower electronic states, in the DFT code (120 atoms): 622 s on 16 vCPUs (AMD EPYC).", "RPBE single point, with a search for lower electronic states, in the DFT code (120 atoms): 585 s on 16 vCPUs (AMD EPYC).", "RPBE single point, with a search for lower electronic states, in the DFT code, 2 runs (120 atoms): 27 to 33 s each on one H100.", "r²SCAN relaxation, 2 runs (120 to 121 atoms): 910 to 1,275 s each on 16 vCPUs (AMD EPYC)."]}